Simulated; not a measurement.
{"material": "Pnna SnWO₄(010) on R-3c RhF₃(01-12)", "family": "junctions of semiconductors and insulators", "design": {"substrate": "RhF3", "film": "SnWO4", "fit": 1}, "method": "One abrupt interface between two stoichiometric slabs in vacuum, at 0 K, with the film strained to the substrate. The bulk runs that line the slabs up are on that build too, but HSE06's edges are from an earlier one, and keep the places that they have there against the middle of r²SCAN+rVV10's gap. Indices are on the axes of each space group's standard setting. Each crystal was relaxed beforehand in r²SCAN+rVV10 in VASP. The learned potential PET-MAD ranked its faces and endings, and with D3 chose the arrangement, and but for magnetic metals and some other magnets set the film's thinning and inner displacements and each slab's far face, which DFT at first holds as they are. On earlier builds of our DFT code (PAW, 480 eV, dipole correction), r²SCAN+rVV10 first relaxed up to 6 Å on each side of the interface, and the same atoms of each slab alone, for up to three pairs of endings. The reported pair is the one that then had the highest work of separation less the cost of its two cuts, which is the potential's less what the bare slabs gain in DFT. Our DFT code's own optimiser moved every atom of the film, in the joined cell and alone, and the substrate's outer layers in the joined cell. The bare substrate stayed as it was. Band edges are those of the unstrained bulk crystals in HSE06, plus any spin–orbit shift, lined up by the atoms' potentials in each slab's middle, and followed to the interface along any field there. The spin–orbit shifts of RhF₃ and SnWO₄ are from r²SCAN in VASP.", "check_against_measurements": {"summary": "The valence offsets were compared with published measurements on 103 pairs, whatever face was measured, and the conduction offsets on 40, many of them derived from measured gaps. They were 0.91 and 0.93 eV off (root mean square). Half of the valence offsets were within 0.38 eV, but 19 missed by over 1 eV, and the worst by 3.9 eV. Sorted afterwards, those with a face that is said to be made neutral by a partly filled plane, or with a warning of a field, did no better than predicting no change, and those with a gap of over 6 eV were about 1.2 eV off. The work and the dipole are unchecked. About a fifth of the library was added after this comparison: most of its magnets, ordered alloys and semimetals, every crystal of over 24 atoms, and those with Pr, Nd or a noble gas.", "properties": {"valence offset": {"bar": "missed, with a mean error in a change of 0.92 eV, against a bar of 0.35 and 1.76 for predicting no change", "least_change_taken_as_resolved": "0.95 eV"}, "conduction offset": {"bar": "missed, with a mean error in a change of 0.70 eV, against a bar of 0.35 and 1.42 for predicting no change", "least_change_taken_as_resolved": "0.95 eV"}}}, "known_limit": "Our DFT code often warns that a k-mesh, which is shifted off Γ, lacks the crystal's symmetry. For 107 bulk crystals with that warning, the HSE06 gaps were within 0.1 eV of VASP's. Its effect on the slabs is untested.", "warnings": ["Nothing tests how far the two crystals would react in time, or whether this interface could be grown. Other faces, endings or oxygen contents can give very different values."], "caution": "Some of these results are doubtful; see the notes after them.", "substrate": {"formula": "RhF3", "space_group": "R-3c", "lattice_lengths_A": [4.837, 4.837, 13.542], "face": "(01-12)", "cells_in_the_ending": 1, "outer_planes_before_relaxing": "F, F₂ at 1.2 Å, Rh₂ at 1.8 Å, F₂ at 2.4 Å (the cut goes through a plane of F₂, and leaves it partly filled, with F)", "on_the_relaxed_bare_face": "each element's outermost atom lies at a depth of 0.0 Å for F and 1.7 Å for Rh", "hse06_gap_eV": 3.2, "r2scan_rvv10_gap_without_spin_orbit_coupling_eV": 1.43, "spin_orbit_coupling_included": true, "bare_ionisation_energy_eV": 9.5, "bare_electron_affinity_eV": 6.3}, "film": {"formula": "SnWO4", "space_group": "Pnna", "lattice_lengths_A": [5.564, 11.667, 4.98], "face": "(010)", "cells_in_the_ending": 1, "outer_planes_before_relaxing": "Sn, O₂ at 1.2 Å, O₂ at 2.4 Å, W₂ at 2.9 Å (the cut goes through a plane of Sn₂, and leaves it partly filled, with Sn)", "on_the_relaxed_bare_face": "each element's outermost atom lies at a depth of 0.0 Å for Sn, 0.9 Å for O and 2.6 Å for W", "note": "The lattice lengths are the unstrained crystal's, and the bare levels the strained film's.", "hse06_gap_eV": 1.74, "r2scan_rvv10_gap_without_spin_orbit_coupling_eV": 1.26, "spin_orbit_coupling_included": true, "bare_ionisation_energy_eV": 5.3, "bare_electron_affinity_eV": 3.56}, "fit": "1 cell of SnWO₄(010) on 1 of RhF₃(01-12), with [001] along [2-1-10], in 25.7 Å² and 104 atoms; the film is strained by −2.9% and −4.6% in the plane, and started at +1.8% along its normal", "values": {"valence_offset_eV": 0.92, "conduction_offset_eV": -0.55, "work_of_separation_J_per_m2": 1.53, "shortest_distance_across_A": 2.17, "interface_dipole_eV": -3.28, "alignment": "straddling (type I), with the lower conduction edge in SnWO₄ and the higher valence edge in SnWO₄"}, "standard_errors": {}, "definitions": {"valence_offset_eV": "The film's valence edge less the substrate's.", "conduction_offset_eV": "The film's conduction edge less the substrate's.", "work_of_separation_J_per_m2": "The energy to part the interface into two relaxed slabs, with the film still strained.", "shortest_distance_across_A": "The shortest distance between an atom of the substrate and one of the film.", "interface_dipole_eV": "How far joining raises the film's levels against the substrate's, from where a common vacuum level puts them."}, "search": ["the learned potential PET-MAD, with D3's dispersion, relaxed 32 placings, and has a work of separation of 1.45 J/m² for this one", "RhF₃ ends, before relaxing and in one cell of its face, in F, F₂ at 1.2 Å, Rh₂ at 1.8 Å, F₂ at 2.4 Å (the cut goes through a plane of F₂, and leaves it partly filled, with F)", "SnWO₄ ends, before relaxing and in one cell of its face, in Sn, O₂ at 1.2 Å, O₂ at 2.4 Å, W₂ at 2.9 Å (the cut goes through a plane of Sn₂, and leaves it partly filled, with Sn)"], "other_endings": [], "bonding": "shortest distance across 2.17 Å (Sn–F, the film's atom first); contacts within 1.17 times their covalent radii and 0.7 Å of both atoms' shortest: Sn–F 3.9 per nm² at 2.17 Å, Sn–Rh 3.9 per nm² at 2.54 Å", "structure": {"cell_A": [[4.837, 0.0, 0.0], [0.0, 5.308, 0.0], [0.0, 0.0, 64.0]], "symbols": "F F F Rh Rh F F F F F F Rh Rh F F F F F F Rh Rh F F F F F F Rh Rh F F F F F F Rh Rh F F F F F F Rh Rh F F F F F F Rh Rh F F F Sn O O O O W W O O O O Sn Sn O O O O W W O O O O Sn Sn O O O O W W O O O O Sn Sn O O O O W W O O O O Sn", "substrate_atoms": 56, "positions_from_the_learned_potential_A": [[3.96, 2.93, 7.77], [1.49, 3.68, 8.81], [0.72, 1.02, 8.8], [4.74, 2.7, 9.46], [2.31, 0.04, 9.46], [3.14, 1.74, 10.08], [3.96, 4.41, 10.07], [1.56, 5.14, 11.27], [0.8, 2.49, 11.27], [4.04, 0.55, 12.43], [3.22, 3.2, 12.44], [2.42, 4.91, 13.04], [0.0, 2.25, 13.05], [0.79, 3.96, 13.66], [1.63, 1.3, 13.66], [4.0, 2.03, 14.83], [3.25, 4.68, 14.83], [1.63, 2.75, 15.99], [0.79, 0.09, 15.99], [0.0, 1.8, 16.61], [2.42, 4.45, 16.61], [3.21, 0.85, 17.23], [4.05, 3.51, 17.23], [1.58, 4.23, 18.39], [0.84, 1.58, 18.39], [4.05, 4.95, 19.56], [3.21, 2.3, 19.56], [2.42, 4.0, 20.17], [0.0, 1.35, 20.17], [0.79, 3.06, 20.79], [1.63, 0.4, 20.79], [4.0, 1.13, 21.95], [3.25, 3.78, 21.95], [1.63, 1.85, 23.12], [0.79, 4.5, 23.12], [0.0, 0.9, 23.73], [2.42, 3.55, 23.73], [3.21, 5.26, 24.35], [4.05, 2.61, 24.35], [1.58, 3.33, 25.52], [0.84, 0.68, 25.52], [4.05, 4.05, 26.68], [3.21, 1.4, 26.68], [2.43, 3.1, 27.29], [0.0, 0.44, 27.3], [0.82, 2.14, 27.92], [1.62, 4.8, 27.92], [4.03, 0.17, 29.11], [3.25, 2.91, 29.05], [1.64, 0.94, 30.26], [0.78, 3.59, 30.34], [0.02, 0.01, 30.9], [2.41, 2.64, 30.93], [3.25, 4.34, 31.6], [4.08, 1.72, 31.53], [0.8, 0.04, 32.76], [4.04, 3.78, 56.23], [2.36, 4.53, 55.31], [3.48, 1.96, 55.34], [0.81, 0.94, 54.14], [0.08, 3.67, 54.23], [4.15, 1.77, 53.64], [1.66, 4.46, 53.6], [3.17, 0.37, 53.06], [2.56, 3.02, 53.05], [0.94, 4.9, 51.89], [4.81, 2.28, 51.93], [4.15, 4.12, 50.69], [1.58, 1.47, 50.69], [0.0, 0.65, 49.48], [0.89, 3.31, 49.48], [3.08, 4.49, 48.37], [2.66, 1.85, 48.38], [1.69, 3.52, 47.74], [4.05, 0.87, 47.75], [0.54, 4.76, 47.15], [0.36, 2.11, 47.16], [3.31, 0.53, 46.06], [2.43, 3.18, 46.06], [4.0, 3.94, 44.76], [1.74, 1.28, 44.76], [2.42, 4.76, 43.54], [3.32, 2.09, 43.54], [0.68, 0.93, 42.42], [0.21, 3.59, 42.42], [4.11, 1.88, 41.81], [1.63, 4.54, 41.8], [2.98, 0.63, 41.23], [2.76, 3.28, 41.23], [0.89, 4.88, 40.11], [0.01, 2.23, 40.11], [4.15, 4.12, 38.82], [1.58, 1.47, 38.82], [4.83, 0.66, 37.62], [0.89, 3.23, 37.63], [2.59, 5.16, 36.59], [3.13, 2.48, 36.55], [1.6, 3.8, 35.94], [4.06, 1.08, 35.91], [0.12, 4.64, 35.4], [0.71, 1.96, 35.14], [3.21, 0.96, 34.3], [2.39, 3.6, 34.33], [1.76, 1.9, 33.28]], "relaxed_positions_A": [[3.96, 2.93, 7.77], [1.49, 3.68, 8.81], [0.72, 1.02, 8.8], [4.74, 2.7, 9.46], [2.31, 0.04, 9.46], [3.14, 1.74, 10.08], [3.96, 4.41, 10.07], [1.56, 5.14, 11.27], [0.8, 2.49, 11.27], [4.04, 0.55, 12.43], [3.22, 3.2, 12.44], [2.42, 4.91, 13.04], [0.0, 2.25, 13.05], [0.79, 3.96, 13.66], [1.63, 1.3, 13.66], [4.0, 2.03, 14.83], [3.25, 4.68, 14.83], [1.63, 2.75, 15.99], [0.79, 0.09, 15.99], [0.0, 1.8, 16.61], [2.42, 4.45, 16.61], [3.21, 0.85, 17.23], [4.05, 3.51, 17.23], [1.58, 4.23, 18.39], [0.84, 1.58, 18.39], [4.05, 4.95, 19.56], [3.21, 2.3, 19.56], [2.42, 4.0, 20.17], [0.0, 1.35, 20.17], [0.79, 3.06, 20.79], [1.63, 0.4, 20.79], [4.0, 1.13, 21.95], [3.25, 3.78, 21.95], [1.63, 1.85, 23.12], [0.79, 4.5, 23.12], [0.0, 0.9, 23.73], [2.42, 3.55, 23.73], [3.21, 5.26, 24.35], [4.05, 2.61, 24.35], [1.58, 3.33, 25.52], [0.84, 0.68, 25.52], [4.05, 4.05, 26.68], [3.21, 1.4, 26.68], [2.43, 3.1, 27.29], [0.0, 0.44, 27.3], [0.8, 2.15, 27.91], [1.62, 4.8, 27.91], [4.01, 0.17, 29.09], [3.26, 2.91, 29.05], [1.62, 0.94, 30.21], [0.78, 3.58, 30.29], [0.02, -0.01, 30.86], [2.4, 2.62, 30.91], [3.25, 4.33, 31.56], [4.09, 1.72, 31.47], [0.82, 0.02, 32.7], [4.03, 3.72, 56.2], [2.33, 4.45, 55.31], [3.46, 1.9, 55.33], [0.77, 0.85, 54.16], [0.07, 3.59, 54.21], [4.14, 1.71, 53.63], [1.66, 4.4, 53.59], [3.14, 0.3, 53.05], [2.55, 2.95, 53.04], [0.92, 4.83, 51.88], [4.82, 2.21, 51.93], [4.16, 4.03, 50.66], [1.56, 1.38, 50.68], [-0.05, 0.6, 49.42], [0.93, 3.25, 49.42], [3.17, 4.28, 48.24], [2.55, 1.62, 48.24], [1.68, 3.37, 47.69], [4.04, 0.72, 47.69], [0.71, 4.8, 47.13], [0.17, 2.14, 47.13], [3.34, 0.33, 45.97], [2.38, 2.98, 45.97], [3.98, 3.78, 44.74], [1.74, 1.13, 44.74], [2.37, 4.57, 43.49], [3.35, 1.91, 43.49], [0.75, 0.89, 42.31], [0.14, 3.54, 42.32], [4.1, 1.79, 41.76], [1.62, 4.45, 41.76], [3.14, 0.37, 41.2], [2.59, 3.02, 41.2], [0.93, 4.84, 40.04], [-0.05, 2.19, 40.04], [4.16, 4.05, 38.82], [1.57, 1.4, 38.82], [4.84, 0.62, 37.56], [0.88, 3.19, 37.56], [2.58, 5.14, 36.54], [3.14, 2.45, 36.49], [1.6, 3.77, 35.9], [4.06, 1.04, 35.88], [0.12, 4.6, 35.34], [0.72, 1.92, 35.11], [3.24, 0.93, 34.23], [2.39, 3.58, 34.29], [1.78, 1.88, 33.26]], "largest_force_eV_per_A": 0.006}, "notes_on_the_results": {"warnings": ["Alone, the slab of RhF₃ has states deep in its gap, as a face that isn't fully reconstructed does. Its bare levels, the dipole and the work may therefore be far from a real surface's, and so may the line-up where the crystals hardly bond.", "SnWO₄'s bare levels, and so the dipole, are those of its partly filled plane, and may be far from a real surface's. So may the line-up, where the crystals hardly bond.", "In the joined cell, through much of the slab of SnWO₄, some distances between neighbours have changed by about 0.4 Å beyond any strain, so it may no longer have the structure that is named.", "The film is thin, and has vacuum above it, so one under an electrode could keep more polarisation. Where the cell is wide enough, it may have lost its field by splitting into columns that are polarised in opposite directions, in a pattern that depends on the cell and can differ between the joined cell and the film alone. The comparison with measurements had nearly rigid films, and doesn't test a freed one.", "The comparison with measurements had no search of the whole zone, and took every spin–orbit shift from r²SCAN, so it doesn't test how the edges of SnWO₄ are found here."]}, "run_times": ["structure search with the learned potential PET-MAD and D3 (104 atoms): 219 s on 16 vCPUs (Intel Xeon).", "r²SCAN+rVV10 potentials and edges of a bulk crystal in our DFT code, 2 runs (8 to 24 atoms): 4 to 9 s each on 16 vCPUs (AMD EPYC).", "HSE06 band edges of a bulk crystal in our DFT code (8 atoms): 6 s on 16 vCPUs (AMD EPYC).", "HSE06 band edges of a bulk crystal in our DFT code (24 atoms): 11 s on 60 vCPUs (AMD EPYC).", "r²SCAN+rVV10 relaxation of a slab in our DFT code, 3 runs (48 to 104 atoms): 65 to 519 s each on 16 vCPUs (AMD EPYC, Intel Xeon).", "r²SCAN+rVV10 single point of a slab in our DFT code, 3 runs (48 to 104 atoms): 26 to 219 s each on 16 vCPUs (AMD EPYC).", "r²SCAN+rVV10 single point of a slab in our DFT code, 2 runs (104 atoms): 342 to 356 s each on 16 vCPUs (Intel Xeon).", "r²SCAN+rVV10 single point of a slab in our DFT code, 3 runs (48 to 56 atoms): 66 to 187 s each on 8 vCPUs (Intel Xeon).", "potentials and band edges of a bulk crystal in our DFT code, in r²SCAN+rVV10, 2 runs (8 to 24 atoms): 5 to 23 s each on 16 vCPUs (AMD EPYC, Intel Xeon).", "r²SCAN+rVV10 relaxation of a slab in our DFT code, by its own optimiser, 2 runs (48 to 104 atoms): 45 to 201 s each on 32 vCPUs (AMD EPYC, Intel Xeon).", "HSE06 band edges of RhF₃, at listed points and over the zone, in our DFT code (8 atoms): 13 s on 16 vCPUs (AMD EPYC).", "HSE06 band edges of SnWO₄, at listed points and over the zone, in our DFT code (24 atoms): 21 s on 16 vCPUs (AMD EPYC)."]}